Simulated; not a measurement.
{"series": "The 180° wall on (10-10), the zigzag inversion boundary IDB*, in AlN with about 25% of its Al replaced, in arrangement 1", "what_changes": "the guests", "about": "These values are gathered from the members' own records, and the series may have further members that aren't given here. A pair of members is compared in the methods that have both. The methods disagree on it if two put it in opposite orders, each by more than any stated margin, and it's otherwise too close to tell if one is within that margin. Signs are counted likewise. A percentage is null where the mean size is within the margin. Agreement between methods doesn't show that they're right.", "quantities": [{"quantity": "the wall's energy, in mJ/m²", "methods_and_checks": ["Plane-wave PAW DFT at 0 K in the DFT code. The structures are r²SCAN+rVV10's, and the other methods are single points on those, scaled to their own lattices. No directly measured wall energy was found to check these against."], "members": [{"member": "Ca and Si in the ratio 1:1", "r²SCAN+rVV10": 163.0, "r²SCAN": 155.0, "PBEsol": 156.0, "LDA": 165.0, "HSE06": 154.0}, {"member": "Ga", "r²SCAN+rVV10": 282.0, "r²SCAN": 269.0, "PBEsol": 273.0, "LDA": 290.0, "HSE06": 269.0}, {"member": "Gd", "r²SCAN+rVV10": 119.0, "r²SCAN": 112.0, "PBEsol": 109.0, "LDA": 117.0, "HSE06": 107.0}, {"member": "In", "r²SCAN+rVV10": 241.0, "r²SCAN": 228.0, "PBEsol": 234.0, "LDA": 250.0, "HSE06": 227.0}, {"member": "Lu", "r²SCAN+rVV10": 148.0, "r²SCAN": 141.0, "PBEsol": 141.0, "LDA": 150.0, "HSE06": 135.0}, {"member": "Mg and Hf in the ratio 1:1", "r²SCAN+rVV10": 175.0, "r²SCAN": 167.0, "PBEsol": 167.0, "LDA": 177.0, "HSE06": 164.0}, {"member": "Mg and Ta in the ratio 2:1", "r²SCAN+rVV10": 188.0, "r²SCAN": 180.0, "PBEsol": 181.0, "LDA": 190.0, "HSE06": 178.0}, {"member": "Mg and Ti in the ratio 1:1", "r²SCAN+rVV10": 191.0, "r²SCAN": 182.0, "PBEsol": 182.0, "LDA": 192.0, "HSE06": 180.0}, {"member": "Mg and Zr in the ratio 1:1", "r²SCAN+rVV10": 170.0, "r²SCAN": 161.0, "PBEsol": 161.0, "LDA": 170.0, "HSE06": 158.0}, {"member": "Sc", "r²SCAN+rVV10": 167.0, "r²SCAN": 159.0, "PBEsol": 158.0, "LDA": 166.0, "HSE06": 156.0}, {"member": "Sc and Y in the ratio 1:1", "r²SCAN+rVV10": 159.0, "r²SCAN": 150.0, "PBEsol": 146.0, "LDA": 156.0, "HSE06": 146.0}, {"member": "Y", "r²SCAN+rVV10": 113.0, "r²SCAN": 106.0, "PBEsol": 104.0, "LDA": 111.0, "HSE06": 101.0}, {"member": "Yb", "r²SCAN+rVV10": 139.0, "r²SCAN": 131.0, "PBEsol": 132.0, "LDA": 139.0, "HSE06": 128.0}, {"member": "Zn and Hf in the ratio 1:1", "r²SCAN+rVV10": 188.0, "r²SCAN": 178.0, "PBEsol": 178.0, "LDA": 190.0, "HSE06": 175.0}, {"member": "Zn and Ti in the ratio 1:1", "r²SCAN+rVV10": 200.0, "r²SCAN": 189.0, "PBEsol": 189.0, "LDA": 202.0, "HSE06": 186.0}], "agreement": {"margin": 10.0, "all methods": {"on_each_member's_sign": {"agree": 15, "disagree": 0}, "on_each_pair's_order": {"agree": 89, "disagree": 0, "too_close_to_tell": 16}}, "r²SCAN against r²SCAN+rVV10": {"on_each_member's_sign": {"agree": 15, "disagree": 0}, "on_each_pair's_order": {"agree": 90, "disagree": 0, "too_close_to_tell": 15}, "mean_difference": -9.0, "mean_absolute_difference_as_percent_of_the_mean_size": 5.1, "mean_absolute_difference_in_changes_between_members_as_percent_of_their_mean_size": 4.4}, "PBEsol against r²SCAN+rVV10": {"on_each_member's_sign": {"agree": 15, "disagree": 0}, "on_each_pair's_order": {"agree": 90, "disagree": 0, "too_close_to_tell": 15}, "mean_difference": -8.8, "mean_absolute_difference_as_percent_of_the_mean_size": 5.0, "mean_absolute_difference_in_changes_between_members_as_percent_of_their_mean_size": 4.0}, "LDA against r²SCAN+rVV10": {"on_each_member's_sign": {"agree": 15, "disagree": 0}, "on_each_pair's_order": {"agree": 91, "disagree": 0, "too_close_to_tell": 14}, "mean_difference": 1.47, "mean_absolute_difference_as_percent_of_the_mean_size": 1.4, "mean_absolute_difference_in_changes_between_members_as_percent_of_their_mean_size": 7.4}, "HSE06 against r²SCAN+rVV10": {"on_each_member's_sign": {"agree": 15, "disagree": 0}, "on_each_pair's_order": {"agree": 90, "disagree": 0, "too_close_to_tell": 15}, "mean_difference": -11.9, "mean_absolute_difference_as_percent_of_the_mean_size": 6.8, "mean_absolute_difference_in_changes_between_members_as_percent_of_their_mean_size": 3.4}}}, {"quantity": "the mean barrier to one step of the wall, in mJ/m²", "methods_and_checks": ["Plane-wave PAW DFT at 0 K in the DFT code. The structures are r²SCAN+rVV10's, and the other methods are single points on those, scaled to their own lattices. These barriers are for a periodic cell, and none has been checked against a measurement. In AlN eight defects' effects on one changed by 100% of their mean size, on average, in a cell of twice the area. The wall was held flat, so that all the rows of atoms in one plane reverse together. A wall that moves row by row meets lower barriers."], "members": [{"member": "Ca and Si in the ratio 1:1", "r²SCAN+rVV10": 599.0, "r²SCAN": 597.0, "PBEsol": 554.0, "LDA": 578.0, "HSE06": 598.0}, {"member": "Ga", "r²SCAN+rVV10": 564.0, "r²SCAN": 563.0, "PBEsol": 519.0, "LDA": 547.0, "HSE06": 560.0}, {"member": "Gd", "r²SCAN+rVV10": 440.0, "r²SCAN": 438.0, "PBEsol": 395.0, "LDA": 416.0, "HSE06": 437.0}, {"member": "In", "r²SCAN+rVV10": 556.0, "r²SCAN": 554.0, "PBEsol": 513.0, "LDA": 540.0, "HSE06": 553.0}, {"member": "Lu", "r²SCAN+rVV10": 409.0, "r²SCAN": 409.0, "PBEsol": 370.0, "LDA": 388.0, "HSE06": 409.0}, {"member": "Mg and Hf in the ratio 1:1", "r²SCAN+rVV10": 345.0, "r²SCAN": 345.0, "PBEsol": 315.0, "LDA": 330.0, "HSE06": 340.0}, {"member": "Mg and Ta in the ratio 2:1", "r²SCAN+rVV10": 328.0, "r²SCAN": 329.0, "PBEsol": 295.0, "LDA": 308.0, "HSE06": 323.0}, {"member": "Mg and Ti in the ratio 1:1", "r²SCAN+rVV10": 368.0, "r²SCAN": 368.0, "PBEsol": 340.0, "LDA": 355.0, "HSE06": 365.0}, {"member": "Mg and Zr in the ratio 1:1", "r²SCAN+rVV10": 339.0, "r²SCAN": 338.0, "PBEsol": 307.0, "LDA": 323.0, "HSE06": 331.0}, {"member": "Sc", "r²SCAN+rVV10": 386.0, "r²SCAN": 386.0, "PBEsol": 347.0, "LDA": 365.0, "HSE06": 380.0}, {"member": "Sc and Y in the ratio 1:1", "r²SCAN+rVV10": 388.0, "r²SCAN": 388.0, "PBEsol": 349.0, "LDA": 366.0, "HSE06": 383.0}, {"member": "Y", "r²SCAN+rVV10": 413.0, "r²SCAN": 412.0, "PBEsol": 371.0, "LDA": 391.0, "HSE06": 406.0}, {"member": "Yb", "r²SCAN+rVV10": 408.0, "r²SCAN": 408.0, "PBEsol": 370.0, "LDA": 388.0, "HSE06": 408.0}, {"member": "Zn and Hf in the ratio 1:1", "r²SCAN+rVV10": 367.0, "r²SCAN": 366.0, "PBEsol": 331.0, "LDA": 348.0, "HSE06": 364.0}, {"member": "Zn and Ti in the ratio 1:1", "r²SCAN+rVV10": 387.0, "r²SCAN": 387.0, "PBEsol": 354.0, "LDA": 369.0, "HSE06": 387.0}], "agreement": {"margin": 10.0, "all methods": {"on_each_member's_sign": {"agree": 15, "disagree": 0}, "on_each_pair's_order": {"agree": 93, "disagree": 0, "too_close_to_tell": 12}}, "r²SCAN against r²SCAN+rVV10": {"on_each_member's_sign": {"agree": 15, "disagree": 0}, "on_each_pair's_order": {"agree": 95, "disagree": 0, "too_close_to_tell": 10}, "mean_difference": -0.6, "mean_absolute_difference_as_percent_of_the_mean_size": 0.2, "mean_absolute_difference_in_changes_between_members_as_percent_of_their_mean_size": 1.1}, "PBEsol against r²SCAN+rVV10": {"on_each_member's_sign": {"agree": 15, "disagree": 0}, "on_each_pair's_order": {"agree": 94, "disagree": 0, "too_close_to_tell": 11}, "mean_difference": -37.8, "mean_absolute_difference_as_percent_of_the_mean_size": 9.0, "mean_absolute_difference_in_changes_between_members_as_percent_of_their_mean_size": 7.3}, "LDA against r²SCAN+rVV10": {"on_each_member's_sign": {"agree": 15, "disagree": 0}, "on_each_pair's_order": {"agree": 95, "disagree": 0, "too_close_to_tell": 10}, "mean_difference": -19.0, "mean_absolute_difference_as_percent_of_the_mean_size": 4.5, "mean_absolute_difference_in_changes_between_members_as_percent_of_their_mean_size": 3.9}, "HSE06 against r²SCAN+rVV10": {"on_each_member's_sign": {"agree": 15, "disagree": 0}, "on_each_pair's_order": {"agree": 95, "disagree": 0, "too_close_to_tell": 10}, "mean_difference": -3.53, "mean_absolute_difference_as_percent_of_the_mean_size": 0.8, "mean_absolute_difference_in_changes_between_members_as_percent_of_their_mean_size": 3.2}}}]}